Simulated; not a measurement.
{"formula": "V5Zn", "space_group": "Cmmm", "property": "plasma frequency and Fermi velocity", "method": {"name": "r²SCAN", "program": "The DFT code and BoltzTraP2 26.3.1", "known_error": "In our tests on 28 metals, its plasma frequencies missed the measured ones by 13% in the median and were mostly too high, most of all in the magnets Fe and FeSn, at 1.7 and 2.6 times the measured."}, "notes": ["BoltzTraP2 interpolated the bands from 3177 irreducible k-points. The sums over the Fermi surface are at 300 K, without spin–orbit coupling. The plasma frequency is Drude's, unscreened. All electrons are taken to have one mean free path λ, which isn't calculated. Correlations that make electrons heavier are left out."], "values": {"plasma_frequency_eV": 5.13, "rms_fermi_velocity_1e5_m_per_s": 3.35, "resistivity_times_mean_free_path_1e-16_ohm_m2": 7.01, "lowest_plasma_frequency_eV": 2.94, "highest_plasma_frequency_eV": 6.5, "resistivity_times_mean_free_path_along_best_axis_1e-16_ohm_m2": 4.31, "resistivity_times_mean_free_path_along_worst_axis_1e-16_ohm_m2": 20.7}, "structure": {"cell": {"a": 3.071, "b": 4.003, "c": 12.988}, "sites": [["V", "2a", 0, 0, 0], ["V", "4k", 0, 0, 0.331], ["V", "4l", 0, 0.5, 0.1684], ["Zn", "2c", 0.5, 0, 0.5]], "relaxed_in": "r²SCAN", "starting_structure": "a guess, made by putting other elements into another crystal's structure, and relaxing or resizing it with learned potentials"}, "ground_state": {"method": "r²SCAN", "program": "dft", "energy_above_hull_meV_per_atom": 10, "magnetic_order": "none"}, "notes_on_the_results": {"notes": ["The plasma frequency is 6.50 eV along a, 5.30 along b and 2.94 along c, with a root mean square of 5.13. On their own k-mesh, these sums have 1.19 states per eV and atom at the Fermi level.", "The resistivity times λ is 4.31 × 10⁻¹⁶ Ω m² along a, 6.77 along b and 20.7 along c, with a harmonic mean of 7.01."]}, "run_times": {"this_property": ["r²SCAN single point with band energies, 4 runs (6 atoms, 768 k-points): from 18 s to 33 s (both of those: bands at 320 k-points) on 4 vCPUs (AMD EPYC), summing to 1.7 min.", "r²SCAN single point with band energies, 4 runs (6 atoms, 768 k-points): from 10 s (bands at 464 k-points) to 14 s (bands at 1,588 k-points) on 16 vCPUs (AMD EPYC), summing to 49 s.", "BoltzTraP2, band interpolation and Boltzmann transport, 3 runs (6 atoms, 8 bands): from 9 s (182 irreducible k-points) to 16 s (1,203 irreducible k-points) on 4 vCPUs (AMD EPYC), summing to 36 s.", "BoltzTraP2, band interpolation and Boltzmann transport (6 atoms, 8 bands, 3,177 irreducible k-points): 43 s on 32 vCPUs (AMD EPYC).", "Together these used 45 vCPU-minutes."]}}